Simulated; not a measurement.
{"material": "amorphous Si₄₆Y₂₈Al₂₆ oxynitride with 12% N", "family": "silicate, aluminate and oxynitride glasses", "design": {"Al": 26, "Mg": 0, "Sr": 0, "La": 0, "Y": 28, "Sc": 0, "Ta": 0, "Ti": 0, "nitrogen": 12}, "nominal_atomic_percent": {"Si": 17.48, "Y": 10.64, "Al": 9.88, "O": 54.57, "N": 7.44}, "method": "One small cell of this glass, which a learned potential quenched from the melt. r²SCAN in the DFT code relaxed the atoms without spin, in a cell whose volume the potential had set, and HSE06 was run on the result. A gap lies between a cell's highest filled and lowest empty levels at Γ, so tail and defect states count. The formation energy is from the elements' crystals and O₂ and N₂ molecules, with no correction. The quench is many orders of magnitude faster than any real melt's, and the glass has no hydrogen or pores, so a deposited film may be denser or lighter. This composition may crystallise, unmix or lose nitrogen when it is really melted.", "check_against_measurements": "None of these values has been checked against measurements.", "atoms_in_the_cell": {"Al": 8, "N": 6, "O": 43, "Si": 14, "Y": 8}, "shows_crystalline_order": false, "formation_energy_ev_per_atom": -2.952, "r2scan_gap_ev": 4.247, "hse06_gap_ev": 5.17, "relaxation": {"converged": true, "steps": 7, "energy_change_ev": -0.095, "largest_force_left_ev_per_angstrom": 0.027}, "structure_from_the_learned_potential": {"cubic_cell_side_angstrom": 10.083, "positions_angstrom": {"Al": [[5.532, 0.799, 2.146], [8.582, 3.201, 5.864], [3.292, 7.388, 9.385], [0.487, 3.687, 3.118], [0.459, 10.013, 0.356], [1.648, 4.701, 9.43], [0.048, 6.819, 0.114], [8.621, 1.484, 2.334]], "N": [[7.222, 7.669, 6.919], [8.732, 0.264, 0.897], [9.967, 9.839, 6.356], [7.738, 0.753, 8.291], [3.425, 7.021, 3.271], [10.009, 0.604, 3.406]], "O": [[2.892, 1.76, 7.509], [4.538, 9.643, 3.021], [8.176, 1.41, 5.42], [9.95, 4.897, 9.535], [5.386, 2.234, 8.838], [1.396, 7.367, 6.979], [5.952, 0.32, 0.491], [5.511, 8.0, 4.939], [2.933, 9.008, 4.928], [2.018, 4.747, 7.703], [6.896, 3.086, 6.918], [5.7, 5.503, 5.983], [0.497, 0.344, 8.735], [4.822, 0.488, 6.29], [3.851, 4.631, 2.062], [0.545, 8.356, 0.901], [4.582, 3.177, 5.784], [1.819, 6.401, 9.839], [2.655, 1.684, 5.08], [3.187, 9.1, 8.916], [2.332, 5.613, 5.364], [2.538, 3.408, 0.141], [10.012, 3.556, 4.79], [6.959, 1.353, 2.889], [7.174, 3.802, 4.672], [9.33, 7.394, 8.62], [1.962, 2.817, 2.703], [4.278, 6.907, 0.628], [1.199, 5.281, 2.963], [8.284, 9.037, 4.586], [8.963, 6.483, 1.518], [7.406, 5.777, 8.966], [1.923, 0.635, 0.995], [9.766, 2.359, 7.18], [7.142, 8.445, 9.557], [3.728, 6.696, 7.761], [5.914, 6.049, 2.529], [0.685, 7.477, 4.157], [7.828, 6.478, 4.6], [4.187, 1.976, 1.741], [9.108, 3.222, 2.256], [7.929, 3.302, 9.207], [8.922, 4.767, 7.011]], "Si": [[8.588, 4.681, 8.62], [2.466, 6.162, 6.945], [6.898, 2.333, 8.416], [6.01, 3.933, 5.781], [4.397, 6.185, 2.048], [7.427, 10.014, 9.931], [3.141, 3.266, 1.667], [6.553, 6.835, 5.574], [4.142, 8.39, 4.045], [9.261, 0.291, 4.867], [9.468, 0.812, 7.648], [1.907, 6.394, 3.887], [3.874, 1.753, 6.173], [7.683, 7.329, 8.529]], "Y": [[2.17, 9.462, 6.985], [1.487, 3.244, 6.233], [6.756, 9.798, 6.114], [7.746, 5.091, 2.778], [3.674, 1.072, 9.614], [2.227, 0.591, 3.156], [9.262, 8.331, 2.632], [9.468, 7.406, 6.076]]}}, "structure_relaxed_by_dft": {"cubic_cell_side_angstrom": 10.083, "positions_angstrom": {"Al": [[5.526, 0.812, 2.145], [8.584, 3.2, 5.855], [3.314, 7.384, 9.381], [0.488, 3.679, 3.119], [0.439, 10.015, 0.384], [1.633, 4.723, 9.437], [0.038, 6.836, 0.12], [8.618, 1.481, 2.331]], "N": [[7.24, 7.666, 6.905], [8.705, 0.249, 0.9], [9.978, 9.847, 6.362], [7.741, 0.757, 8.302], [3.412, 7.032, 3.245], [10.021, 0.604, 3.398]], "O": [[2.915, 1.728, 7.517], [4.546, 9.645, 3.022], [8.202, 1.421, 5.401], [9.939, 4.914, 9.52], [5.383, 2.237, 8.835], [1.378, 7.354, 6.982], [5.924, 0.314, 0.487], [5.517, 7.989, 4.919], [2.95, 9.011, 4.933], [2.01, 4.747, 7.706], [6.919, 3.064, 6.915], [5.729, 5.497, 5.984], [0.506, 0.327, 8.758], [4.843, 0.493, 6.27], [3.858, 4.633, 2.054], [0.511, 8.361, 0.936], [4.603, 3.179, 5.803], [1.815, 6.422, 9.833], [2.68, 1.702, 5.087], [3.183, 9.095, 8.92], [2.341, 5.625, 5.365], [2.513, 3.426, 0.158], [10.028, 3.561, 4.8], [6.952, 1.371, 2.866], [7.197, 3.809, 4.672], [9.319, 7.423, 8.626], [1.967, 2.814, 2.712], [4.315, 6.916, 0.617], [1.214, 5.265, 2.963], [8.285, 9.063, 4.597], [8.95, 6.457, 1.508], [7.41, 5.788, 8.965], [1.933, 0.617, 0.993], [9.776, 2.344, 7.206], [7.118, 8.44, 9.555], [3.722, 6.706, 7.747], [5.911, 6.077, 2.536], [0.673, 7.452, 4.154], [7.829, 6.491, 4.57], [4.171, 1.979, 1.728], [9.103, 3.224, 2.267], [7.914, 3.31, 9.218], [8.909, 4.752, 7.009]], "Si": [[8.578, 4.681, 8.617], [2.458, 6.156, 6.943], [6.889, 2.335, 8.419], [6.039, 3.926, 5.788], [4.395, 6.186, 2.039], [7.401, 10.008, 9.934], [3.137, 3.272, 1.671], [6.56, 6.836, 5.558], [4.143, 8.391, 4.036], [9.28, 0.294, 4.864], [9.484, 0.796, 7.675], [1.906, 6.393, 3.882], [3.894, 1.748, 6.181], [7.685, 7.335, 8.526]], "Y": [[2.159, 9.427, 6.988], [1.48, 3.221, 6.253], [6.787, 9.83, 6.132], [7.726, 5.082, 2.754], [3.663, 1.061, 9.62], [2.223, 0.589, 3.146], [9.196, 8.303, 2.626], [9.464, 7.405, 6.062]]}}, "run_times": ["a learned potential's quench at 7 K/ps in LAMMPS, 4 melts to a run, 4 runs (400 atoms): 3,305 to 3,688 s each on 4 vCPUs (Intel Xeon).", "a learned potential's quench of 6 small cells in LAMMPS (79 atoms): 219 s on 4 vCPUs (AMD EPYC).", "r²SCAN relaxation, 6 runs (79 atoms): 23 to 87 s each on 16 vCPUs (Intel Xeon).", "r²SCAN single point, 6 runs (79 atoms): 8 to 18 s each on 16 vCPUs (Intel Xeon).", "HSE06 single point, 6 runs (79 atoms): 17 to 30 s each on 16 vCPUs (Intel Xeon)."]}